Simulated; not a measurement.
{"reaction": "Ni(CH2CHCH2)Cp + CH3C(O)OH → Ni(CH2CHCH2)(CH3C(O)O) + CpH", "what": "Protolysis in the gas: the CH3C(O)O of CH3C(O)OH takes the place of Cp on Ni, and that leaves with its H.", "abbreviations": {"CpH": "cyclopentadiene, C5H6", "Cp": "cyclopentadienyl, C5H5", "CH2CHCH2": "allyl", "CH3C(O)O": "acetate"}, "about": "One reaction of two uncharged molecules in the gas. The first is a precursor for atomic layer or chemical vapour deposition, a fragment of one or the product of its earlier exchanges, and the other a co-reactant, etchant, by-product or radical that it may meet. Such reactions run where doses overlap, and are only analogues of those on a surface. The reaction was listed by rule, so the same pair may react faster in another way, and its molecules may never have been made. Each is taken as a monomer, though some, such as BH3 and many of Al's, dimerise. Formulas show which atoms are joined, and no multiple bonds.", "method": {"program": "PySCF 2.15.1, in Gaussian basis sets with density fitting. Elements beyond Kr have scalar-relativistic core potentials, and lighter ones no relativity.", "search": "The learned potential OrbMol-v2 searched each molecule's shapes, conformers and spins. It sought the path from random guesses with the bonds half made, and by drawing the free molecules together, and followed each saddle down on both sides. Isomers of one complex are taken to interconvert freely.", "structures": "The lowest few forms of each molecule and the lowest path's saddles were relaxed in ωB97X-D3(BJ), in def2-TZVP with def2-SVP on C and H. So were that path's intermediates, and the reactants' complex and the deepest one where the potential binds them by over 34 kJ/mol, in one whole spin. That functional also gave the harmonic vibrations (by finite differences), the dipoles, the Mayer bond orders and the Hirshfeld charges, whose free atoms are spherical, spin-restricted Hartree–Fock ones.", "energies": "Single points on those structures in def2-TZVPD, with no counterpoise correction. ωB97M-V is the main method, and each molecule has the spin that is lowest in it. Open shells are unrestricted, and so is a singlet saddle, pair's complex or molecule with a partly filled d shell, where ωB97X-D3(BJ) finds that lower. Those states were tested for stability only in that functional, from which the others start. The d⁰ molecules of Cr, Ru and Os were tested too, unless a doubt says otherwise, but are taken as open shells only where all four functionals prefer that by 8 kJ/mol or more, since exact exchange favours it. Other singlet molecules are restricted and untested. r²SCAN has no exact exchange, and usually puts barriers too low. Spin–orbit coupling is left out, but for the levels of free O, OH and halogen atoms, which are from separate first-order PBE0 runs in our DFT code.", "CCSD(T)": "On restricted Hartree–Fock orbitals with a frozen core, in def2-TZVPP, plus MP2's change on going to def2-QZVPP. It isn't extrapolated to a complete basis. Transition metals' outer s and p shells, and the d shells of Ga to Br and In to I, are correlated in these valence bases with no counterpoise correction, which overbinds their saddles and complexes (by up to 26 kJ/mol, or 39%, in a few tests in MP2).", "thermal_terms": "Ideal gases at 1 bar, of rigid rotors with unscaled harmonic vibrations, each in one conformer. The entropy of modes under about 100 cm⁻¹ is damped by Grimme's formula. All the methods share these terms.", "rates": "Transition-state theory from the free reactants over each saddle, with Eckart's tunnelling. That is in series with their meeting, as hard spheres 5 Å across, and with the products' parting, by detailed balance with such a meeting (or for a single product, with its falling apart at kT/h). They're forward rates, in the limit of high pressure, with any complex in a steady state. An error of 10 kJ/mol changes one eightfold at 300 °C. The shared entropies' error can be tenfold too, and isn't in the spread."}, "known_errors": ["Against measurements on small molecules, ωB97M-V missed three of our five marks. Its reaction enthalpies are off by 7 kJ/mol on average (8%) in 27 cases with no transition metal, which passed, and by 20 (24%) in 14 with one, which missed. Its 16 rates of abstraction are off threefold on average, which passed. Its 12 other rates are off twentyfold, and their changes between like cases by 106%, which missed. The worst are its only two of transition metals: Ti(NMe2)4 with NH3 is ten million times too slow, for no known reason, and Fe(CO)4 with H2, which changes spin, 20,000 times too fast. Its 20 activation energies are off by 7 kJ/mol (42%), which missed. In that order CCSD(T), which lacks that Ti case, is off by 6%, 16%, elevenfold, eightfold and 21%. Four more cases have no calculated rate. Nearly all the rates are of silanes and germanes, and none is of Mo, W, Ru, Rh or Ir, nor of an exchange between centres, a silylation, an addition to an oxo or a transfer of O.", "In 47 random cases with a rate, most of them small, a separate search from other random starts gave one over ten times higher in 1 (2%), by 300,000 times, and over ten times lower in 2.", "DFT refines only the potential's lowest saddle for a stage, unless that fails. "], "molecules": {"Ni(CH2CHCH2)Cp": {"spin": "singlet", "reacting_bonds": ["Ni–C 2.08 Å, order 0.43; summed over that group's 5 donor atoms, 1.74"], "charges_e": ["Ni +0.10"], "dipole_D": 0.98, "symmetry_number": 1}, "CH3C(O)OH": {"spin": "singlet", "reacting_bonds": ["H–O 0.97 Å, order 0.95"], "dipole_D": 1.77, "symmetry_number": 1}, "Ni(CH2CHCH2)(CH3C(O)O)": {"spin": "singlet", "reacting_bonds": ["Ni–O 1.96 Å, order 0.52; summed over that group's 2 donor atoms, 1.03"], "charges_e": ["Ni +0.18"], "dipole_D": 1.01, "symmetry_number": 1}, "CpH": {"spin": "singlet", "reacting_bonds": ["H–C 1.11 Å, order 0.92"], "dipole_D": 0.49, "symmetry_number": 2}}, "reaction_enthalpy_at_298_K_kJ_mol": {"ωB97M-V": 23.0, "PW6B95-D3(BJ)": 27.9, "PBE0-D3(BJ)": 30.3, "r²SCAN-D4": 35.8, "CCSD(T)": 44.8, "range": "21.8 kJ/mol, 67% of their mean size", "signs": "agree"}, "of_which_zero_point_kJ_mol": -2.8, "reaction_entropy_at_298_K_J_mol_K": 0.2, "ωB97M-V_reaction_free_energy_at_1_bar_kJ_mol": {"100 °C": 22.9, "200 °C": 22.9, "300 °C": 23.0, "400 °C": 23.1}, "paths": [{"whole_spin": "singlet", "tries": 160, "path": "The lowest found. A lower one may exist.", "stages": [{"saddle_between": "the reactants' complex and the products' complex, by descents on the potential, whose saddle is like this one", "imaginary_mode_cm-1": "1492i", "enthalpy_over_the_free_reactants_at_298_K_kJ_mol": {"ωB97M-V": 62.1, "PW6B95-D3(BJ)": 66.8, "PBE0-D3(BJ)": 50.6, "r²SCAN-D4": 43.2, "range": "23.6 kJ/mol, 42% of their mean size", "signs": "agree"}, "of_which_zero_point_kJ_mol": -11.5, "entropy_at_298_K_J_mol_K": -175.4, "parting": ["Ni–C 2.19 Å, order 0.39; summed over that group's 5 donor atoms, 0.84", "H–O 1.24 Å, order 0.44"], "forming": ["Ni–O 1.94 Å, order 0.44; summed over that group's 2 donor atoms, 0.47", "H–C 1.41 Å, order 0.48"], "charge_on_the_first_reactants_atoms_e": 0.07, "structure_Å": "Ni 0.00 0.00 0.00; C 0.29 -0.18 2.00; H 0.94 -1.06 1.99; H 0.65 0.69 2.56; C -1.06 -0.29 1.67; H -1.76 0.52 1.92; C -1.40 -1.23 0.67; H -0.88 -2.20 0.66; H -2.40 -1.23 0.23; C -0.21 -0.82 -2.02; H -0.59 -1.81 -1.77; C -0.93 0.39 -1.98; H -1.95 0.52 -1.60; C -0.20 1.37 -2.73; H -0.49 2.42 -2.84; C 0.94 0.78 -3.22; H 1.72 1.28 -3.81; C 1.03 -0.58 -2.74; H 1.55 -1.39 -3.28; C 3.74 1.94 0.01; H 3.99 2.57 -0.86; H 3.41 2.59 0.83; H 4.65 1.38 0.28; C 2.65 0.99 -0.40; O 1.46 1.27 -0.10; O 2.99 -0.04 -1.07; H 2.03 -0.37 -1.77"}]}], "rates": {"°C": [100, 200, 300, 400], "log10_rate_constant_cm3_per_molecule_and_s": {"ωB97M-V": [-23.7, -22.0, -20.8, -19.9], "PW6B95-D3(BJ)": [-24.3, -22.5, -21.2, -20.3], "PBE0-D3(BJ)": [-22.1, -20.7, -19.7, -19.0], "r²SCAN-D4": [-21.3, -20.0, -19.1, -18.5], "range": [3.0, 2.5, 2.1, 1.8]}, "ωB97M-V_log10_chance_per_collision": [-14.2, -12.5, -11.4, -10.6], "ωB97M-V_limited_at_300_°C_by": "a saddle", "ωB97M-V_tunnelling_factor_at_the_highest_saddle": [4.9, 2.6, 1.9, 1.6]}, "doubts": ["Some of these results are doubtful; see the notes after them."], "notes_on_the_results": {"doubts": ["CCSD(T) is unsure for Ni(CH2CHCH2)Cp, whose T1 diagnostic is 0.048.", "CCSD(T) is unsure for Ni(CH2CHCH2)(CH3C(O)O), whose T1 diagnostic is 0.048.", "On the potential the singlet saddle's descent towards the reactants stops in a strained form, about 47 kJ/mol over them. The way between the two wasn't sought, so the barrier may be higher."]}, "run_times": ["search over shapes, conformers and spins, with the learned potential OrbMol-v2, 4 runs (8 to 19 atoms): 20 to 191 s each on 4 vCPUs (AMD EPYC).", "ωB97X-D3(BJ) relaxations and vibrations, and single points in four functionals, in PySCF, 2 runs (16 to 19 atoms): 1,210 to 1,217 s each on 8 vCPUs (AMD EPYC, Intel Xeon).", "ωB97X-D3(BJ) relaxations and vibrations, and single points in four functionals, in PySCF, 2 runs (8 to 11 atoms): 142 to 154 s each on 4 vCPUs (AMD EPYC).", "search for a reaction's path, with the learned potential OrbMol-v2, 2 runs (27 atoms): 579 to 767 s each on 16 vCPUs (Intel Xeon).", "ωB97X-D3(BJ) saddle search and vibrations, and single points in four functionals, in PySCF (27 atoms): 2,327 s on 16 vCPUs (Intel Xeon).", "CCSD(T) in a triple-zeta basis, and MP2 in that and a quadruple-zeta one, in PySCF, 2 runs (16 to 19 atoms): 4,611 to 6,221 s each on 32 vCPUs (AMD EPYC).", "CCSD(T) in a triple-zeta basis, and MP2 in that and a quadruple-zeta one, in PySCF, 2 runs (8 to 11 atoms): 94 to 295 s each on 8 vCPUs (AMD EPYC)."]}